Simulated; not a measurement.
{"formula": "IrSe2Br12", "space_group": "C2/m", "property": "Bader charges", "method": {"name": "r²SCAN+rVV10, with Bader's analysis of the density", "program": "our DFT code", "known_error": "In our tests on over 100 crystals, our DFT code's and VASP's mean charges of an element differed by 0.01 e in the median, and by about 0.3 e at most, in perchlorates, where our DFT code's match a calculation with all the electrons."}, "notes": ["Sites are numbered by element in the order of the structure's list, and are given only where an element's atoms differ by 0.05 e or more.", "A Bader charge is not an oxidation state: in a salt it's usually smaller, and in an alloy it also counts how the atoms share the space.", "Our own script averages the atoms' charges, and gives any maximum of the density on a bond between two like atoms of a non-metal or metalloid to those atoms.", "The values leave out spin–orbit coupling.", "The remaining notes are on the crystal's structure and ground state.", "The ground state's two gaps alone don't show whether spin–orbit coupling has inverted the bands.", "Without a U, the gap in r²SCAN+rVV10 of a compound with moments on an open d shell can be several times too narrow.", "The magnetic orders were compared without spin–orbit coupling, which is strong on Ir, and can change which is lowest.", "r²SCAN+rVV10 can choose the wrong magnetic order, or give one to a crystal that really has none."], "caution": "The crystal's structure or ground state is in some doubt; see the notes after the results.", "structure": {"cell": {"a": 14.001, "b": 11.053, "c": 6.411, "beta": 113.9}, "sites": [["Ir", "2a", 0, 0, 0], ["Se", "4i", 0.2816, 0, 0.2743], ["Br", "4i", 0.1246, 0, 0.8116], ["Br", "4i", 0.3584, 0, 0.6825], ["Br", "8j", 0.1064, 0.1573, 0.2639], ["Br", "8j", 0.1252, 0.3366, 0.7917]], "relaxed_in": "r²SCAN+rVV10", "starting_structure": "a guess, made by putting other elements into another crystal's structure, and relaxing or resizing it with learned potentials"}, "values": {"mean_charges_e": {"Ir": 0.83, "Se": 0.84, "Br": -0.21}, "charges_of_unlike_sites_e": {"Br1": -0.27, "Br2": -0.18, "Br3": -0.26, "Br4": -0.14}, "mean_basin_volumes_Å3": {"Ir": 15.5, "Se": 16.9, "Br": 33.7}}, "ground_state": {"method": "r²SCAN+rVV10", "program": "our DFT code", "energy_above_hull_meV_per_atom": 12, "magnetic_order": "ferromagnetic", "kind_of_order_is_decided_in_this_method": false}, "notes_on_the_results": {"notes": ["The remaining notes are on the crystal's structure and ground state.", "The magnetic order is undecided, since the lowest states are too close to rank with confidence.", "Spin–orbit coupling takes the ground state's largest spin moment from 0.50 to 0.11 μB."]}, "run_times": {"this_property": ["Our DFT code, r²SCAN+rVV10 single point with Bader charges (15 atoms, 256 k-points, spin-polarised): 2.7 min on 16 vCPUs (Intel Xeon)."]}}